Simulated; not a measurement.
{"material": "C2/m TaSb₂(001) on P2₁/c GeS₂(001)", "family": "metals on semiconductors and insulators", "design": {"substrate": "GeS2", "film": "TaSb2", "fit": 1}, "method": "One abrupt interface between two stoichiometric slabs in vacuum, at 0 K, with the film strained to the substrate. Indices are on the axes of each space group's standard setting. Each crystal was relaxed beforehand in r²SCAN+rVV10 in VASP. The learned potential PET-MAD ranked its faces and endings, and with D3 chose the arrangement, and but for magnetic metals and some other magnets set the film's thinning and inner displacements and each slab's far face, which DFT holds as they are. r²SCAN+rVV10 in our DFT code (PAW, 480 eV, dipole correction) relaxed up to 6 Å on each side of the interface, and the same atoms of each slab alone, for up to three pairs of endings. The values are those of the pair with the highest work of separation less the cost of its two cuts, which is the potential's less what the bare slabs gain in DFT. Band edges are those of the unstrained bulk crystals in HSE06, plus any spin–orbit shift from r²SCAN in VASP, lined up by the atoms' potentials in each slab's middle, and followed to the interface along any field there.", "check_against_measurements": {"summary": "The barriers were compared with published measurements on 249 pairs, whatever face was measured and with a pair's two barriers related by its measured gap, and were 0.45 eV off for electrons and 0.53 for holes (root mean square), with the largest misses on wide gaps. Their differences between two substrates under one metal beat predicting none, though for electrons only narrowly without the gaps of over 5 eV, but those between two metals on one substrate didn't: they were 0.44 eV off against 0.38, though 70% of those measured at 0.2 eV or more had the right sign. The works were compared with those of 62 pairs, mostly from liquid drops on ceramics or glass and then raised by 28% (the median by which the solid metals' calculated surface energies exceed their liquids' measured surface tensions), and were 0.76 J/m² too high on average, most of all on nitrides, SiC and diamond, and their differences were worse than predicting none (1.04 against 0.54 J/m²). The dipole is unchecked. Where two metals' barriers were calculated to differ by 0.65 eV or more, the measured difference was typically a third of that, so a ranking of metals is the calculation's, and may not hold in real contacts. The 25 electron barriers that were calculated at 0.6 eV or less, with 1.5 eV or more for holes, were 0.5 eV too low on average. About a fifth of the library was added after this comparison: most of its magnets, ordered alloys and semimetals, every crystal of over 24 atoms, and those with Pr, Nd or a noble gas. Eleven electron barriers with those metals, seven of them Cr's, were then 0.77 eV off, or 0.43 without Cr on BN, which was 2.2 eV too low. Three more were stopped unfinished.", "properties": {"electron barrier": {"bar": "missed, with an error in a change of substrate of 0.63 eV, against a bar of 0.40 and 1.31 for predicting no change", "least_change_taken_as_resolved": "0.65 eV"}, "hole barrier": {"bar": "missed, with an error in a change of substrate of 0.80 eV, against a bar of 0.40 and 1.71 for predicting no change", "least_change_taken_as_resolved": "0.8 eV"}}, "failed": {"a barrier's change between two metals on one substrate": "an error of 0.44 eV, against a bar of 0.40 and 0.38 for predicting no change", "work of separation": "an error in a change of 1.04 J/m², against a bar of 0.45 and 0.54 for predicting no change"}}, "known_limit": "Against measurements of liquid metals on crystals with a gap, this method's works of separation did worse than predicting no change. They are those of ideal, clean faces, and can be many times the measured ones, above all on diamond, SiC and nitrides.", "warnings": ["Only those faces of GeS₂ that have small cells were tried, so it may have one of lower energy.", "Nothing tests how far the two crystals would react in time, or whether this interface could be grown. Other faces, endings or oxygen contents can give very different values."], "caution": "Some of these results are doubtful; see the notes after them.", "substrate": {"formula": "GeS2", "space_group": "P2_1/c", "lattice_lengths_A": [6.717, 16.117, 11.461], "face": "(001)", "cells_in_the_ending": 1, "outer_planes_before_relaxing": "S₅, S at 0.5 Å, Ge₄S₂ at 1.3 Å, Ge₄S₂ at 2.2 Å", "on_the_relaxed_bare_face": "each element's outermost atom lies at a depth of 0.0 Å for S and 1.3 Å for Ge", "hse06_gap_eV": 3.46, "r2scan_rvv10_gap_without_spin_orbit_coupling_eV": 2.72, "spin_orbit_coupling_included": true, "bare_ionisation_energy_eV": 7.12, "bare_electron_affinity_eV": 3.67}, "film": {"formula": "TaSb2", "space_group": "C2/m", "lattice_lengths_A": [10.245, 3.672, 8.328], "face": "(001)", "cells_in_the_ending": 1, "outer_planes_before_relaxing": "Ta, Sb at 0.6 Å, Sb at 2.2 Å, Ta at 2.7 Å", "on_the_relaxed_bare_face": "each element's outermost atom lies at a depth of 0.0 Å for Sb and 0.1 Å for Ta", "note": "The lattice lengths are the unstrained crystal's, and the bare levels the strained film's.", "bare_work_function_eV": 3.73}, "fit": "12 cells of TaSb₂(001) on 2 of GeS₂(001), with [1-70] along [100], in 216.5 Å² and 336 atoms; the film is strained by −0.1% and −3.9% in the plane and +1.4% along its normal", "values": {"electron_barrier_eV": 1.6, "hole_barrier_eV": 1.86, "work_of_separation_J_per_m2": 1.83, "shortest_distance_across_A": 2.31, "interface_dipole_eV": -1.53}, "standard_errors": {"electron_barrier_eV": 0.05, "hole_barrier_eV": 0.05, "interface_dipole_eV": 0.05}, "definitions": {"electron_barrier_eV": "The substrate's conduction edge less the Fermi level.", "hole_barrier_eV": "The Fermi level less the substrate's valence edge.", "work_of_separation_J_per_m2": "The energy to part the interface into two relaxed slabs, with the film still strained.", "shortest_distance_across_A": "The shortest distance between an atom of the substrate and one of the film.", "interface_dipole_eV": "How far joining raises the film's levels against the substrate's, from where a common vacuum level puts them.", "standard_errors": "Rough allowances for tied endings, a field in a slab, charge in r²SCAN's bands or a semimetal's gap on the k-mesh. They aren't statistical, and leave out the method's own error."}, "search": ["the learned potential PET-MAD, with D3's dispersion, relaxed 96 placings of 3 pairs of endings, and has a work of separation of 2.05 J/m² for this one", "GeS₂ ends, before relaxing and in one cell of its face, in S₅, S at 0.5 Å, Ge₄S₂ at 1.3 Å, Ge₄S₂ at 2.2 Å", "TaSb₂ ends, before relaxing and in one cell of its face, in Ta, Sb at 0.6 Å, Sb at 2.2 Å, Ta at 2.7 Å"], "other_endings": [], "bonding": "shortest distance across 2.31 Å (Ta–S, the film's atom first); contacts within 1.17 times their covalent radii and 0.7 Å of both atoms' shortest: Ta–S 11.5 per nm² at 2.31–2.83 Å, Ta–Ge 1.4 per nm² at 2.70–3.03 Å, Sb–Ge 0.5 per nm² at 3.00 Å", "structure": {"cell_A": [[13.433, 0.0, 0.0], [0.0, 16.117, 0.0], [0.0, 0.0, 50.4]], "symbols": "S S S S S S S Ge S Ge Ge Ge Ge Ge Ge S Ge S S S S S S S S S S S S S S Ge S Ge Ge Ge Ge Ge Ge S Ge S S S S S S S S S S S S S S Ge S Ge Ge Ge Ge Ge Ge S Ge S S S S S S S S S S S S S S Ge S Ge Ge Ge Ge Ge Ge S Ge S S S S S S S S S S S S S S Ge S Ge Ge Ge Ge Ge Ge S Ge S S S S S S S S S S S S S S Ge S Ge Ge Ge Ge Ge Ge S Ge S S S S S S S S S S S S S S Ge S Ge Ge Ge Ge Ge Ge S Ge S S S S S S S S S S S S S S Ge S Ge Ge Ge Ge Ge Ge S Ge S S S S S S S Sb Sb Ta Sb Sb Ta Sb Sb Ta Sb Sb Ta Sb Sb Ta Sb Sb Ta Sb Sb Ta Sb Sb Ta Sb Sb Ta Sb Sb Ta Sb Sb Ta Sb Sb Ta Sb Sb Ta Sb Sb Ta Sb Sb Ta Sb Sb Ta Sb Sb Ta Sb Sb Ta Sb Sb Ta Sb Sb Ta Sb Sb Ta Sb Sb Ta Sb Sb Ta Sb Sb Ta Sb Sb Ta Sb Sb Ta Sb Sb Ta Sb Sb Ta Sb Sb Ta Sb Sb Ta Sb Sb Ta Sb Sb Ta Sb Sb Ta Sb Sb Ta Sb Sb Ta Sb Sb Ta Sb Sb Ta Sb Sb Ta Sb Sb Ta Sb Sb Ta Sb Sb Ta Sb Sb Ta Sb Sb Ta Sb Sb Ta Sb Sb Ta Sb Sb Ta Sb Sb Ta Sb Sb Ta", "substrate_atoms": 192, "positions_from_the_learned_potential_A": [[4.19, 5.24, 7.5], [0.81, 5.28, 7.51], [2.17, 1.76, 7.65], [5.54, 8.61, 7.78], [1.5, 14.32, 7.86], [4.84, 12.15, 7.93], [4.79, 15.66, 8.77], [2.59, 16.02, 8.81], [1.43, 10.85, 8.84], [2.5, 5.55, 8.91], [5.95, 10.47, 8.91], [5.85, 4.9, 8.92], [1.46, 12.94, 9.59], [1.34, 2.41, 9.63], [4.8, 13.6, 9.61], [5.87, 2.81, 9.69], [4.72, 7.97, 9.76], [2.52, 7.59, 9.8], [2.47, 4.09, 10.57], [5.81, 6.24, 10.69], [1.76, 0.55, 10.78], [5.15, 9.83, 10.9], [6.5, 13.31, 11.0], [3.11, 13.29, 11.02], [4.13, 2.71, 13.29], [0.73, 2.72, 13.31], [2.06, 6.24, 13.39], [5.47, 15.53, 13.57], [1.42, 9.82, 13.59], [4.75, 11.99, 13.74], [4.7, 8.47, 14.48], [2.5, 8.1, 14.53], [1.36, 13.26, 14.63], [2.43, 2.44, 14.7], [5.88, 13.65, 14.71], [5.77, 3.1, 14.73], [1.38, 11.16, 15.35], [1.26, 5.59, 15.37], [4.72, 10.5, 15.38], [5.79, 5.2, 15.45], [4.64, 0.04, 15.55], [2.45, 0.41, 15.6], [2.4, 3.93, 16.33], [5.72, 1.76, 16.49], [1.68, 7.47, 16.51], [5.08, 14.3, 16.69], [6.42, 10.77, 16.77], [3.02, 10.77, 16.79], [4.04, 5.35, 19.02], [0.64, 5.34, 19.04], [1.98, 1.82, 19.12], [5.38, 8.65, 19.3], [1.33, 14.36, 19.31], [4.66, 12.19, 19.47], [4.61, 15.71, 20.2], [2.42, 16.08, 20.26], [1.27, 10.92, 20.36], [2.34, 5.62, 20.43], [5.8, 10.52, 20.44], [5.68, 4.96, 20.46], [1.29, 13.01, 21.08], [1.18, 2.46, 21.1], [4.63, 13.68, 21.11], [5.7, 2.86, 21.18], [4.56, 8.02, 21.28], [2.36, 7.65, 21.33], [2.31, 4.13, 22.06], [5.64, 6.3, 22.22], [1.59, 0.59, 22.24], [5.0, 9.88, 22.42], [6.33, 13.4, 22.5], [2.93, 13.41, 22.52], [3.25, 2.24, 25.73], [0.16, 2.67, 26.48], [2.23, 5.81, 25.1], [5.28, 15.33, 25.09], [1.07, 9.41, 24.81], [4.53, 11.9, 25.12], [4.48, 8.46, 25.32], [2.43, 7.87, 25.86], [1.35, 13.03, 25.77], [1.89, 2.11, 27.91], [5.27, 13.54, 26.35], [5.16, 2.7, 26.74], [1.22, 10.87, 26.43], [0.33, 5.3, 26.3], [4.77, 10.22, 26.72], [4.83, 4.07, 28.48], [3.65, 16.03, 26.56], [1.29, 15.88, 28.45], [1.22, 5.11, 28.54], [5.58, 0.89, 27.94], [1.58, 7.95, 27.94], [4.28, 14.04, 28.47], [4.71, 8.46, 28.58], [2.82, 10.84, 27.97], [10.91, 5.24, 7.5], [7.53, 5.28, 7.51], [8.88, 1.76, 7.65], [12.26, 8.61, 7.78], [8.21, 14.32, 7.86], [11.56, 12.15, 7.93], [11.51, 15.66, 8.77], [9.31, 16.02, 8.81], [8.15, 10.85, 8.84], [9.22, 5.55, 8.91], [12.67, 10.47, 8.91], [12.57, 4.9, 8.92], [8.18, 12.94, 9.59], [8.06, 2.41, 9.63], [11.52, 13.6, 9.61], [12.59, 2.81, 9.69], [11.44, 7.97, 9.76], [9.24, 7.59, 9.8], [9.19, 4.09, 10.57], [12.52, 6.24, 10.69], [8.48, 0.55, 10.78], [11.86, 9.83, 10.9], [13.21, 13.31, 11.0], [9.83, 13.29, 11.02], [10.84, 2.71, 13.29], [7.44, 2.72, 13.31], [8.78, 6.24, 13.39], [12.19, 15.53, 13.57], [8.14, 9.82, 13.59], [11.46, 11.99, 13.74], [11.42, 8.47, 14.48], [9.22, 8.1, 14.53], [8.07, 13.26, 14.63], [9.14, 2.44, 14.7], [12.6, 13.65, 14.71], [12.48, 3.1, 14.73], [8.09, 11.16, 15.35], [7.98, 5.59, 15.37], [11.43, 10.5, 15.38], [12.5, 5.2, 15.45], [11.36, 0.04, 15.55], [9.16, 0.41, 15.6], [9.11, 3.93, 16.33], [12.44, 1.76, 16.49], [8.39, 7.47, 16.51], [11.8, 14.3, 16.69], [13.13, 10.77, 16.77], [9.73, 10.77, 16.79], [10.76, 5.35, 19.02], [7.36, 5.34, 19.04], [8.69, 1.82, 19.12], [12.1, 8.65, 19.3], [8.05, 14.36, 19.31], [11.38, 12.19, 19.47], [11.33, 15.71, 20.2], [9.13, 16.08, 20.26], [7.99, 10.92, 20.36], [9.06, 5.62, 20.43], [12.51, 10.52, 20.44], [12.4, 4.96, 20.46], [8.01, 13.01, 21.08], [7.89, 2.46, 21.1], [11.35, 13.68, 21.11], [12.42, 2.86, 21.18], [11.27, 8.02, 21.28], [9.08, 7.65, 21.33], [9.03, 4.13, 22.06], [12.36, 6.3, 22.22], [8.31, 0.59, 22.24], [11.71, 9.88, 22.42], [13.05, 13.4, 22.5], [9.65, 13.41, 22.52], [10.31, 3.6, 26.21], [6.87, 3.1, 25.34], [8.18, 6.38, 25.3], [12.37, 15.66, 24.98], [7.74, 10.18, 25.26], [11.34, 12.13, 24.99], [10.93, 8.58, 25.85], [8.73, 8.35, 26.0], [7.08, 13.14, 27.71], [8.56, 2.21, 26.53], [12.68, 13.65, 25.93], [11.89, 3.4, 27.91], [7.23, 10.73, 27.53], [7.79, 5.6, 27.47], [11.11, 10.64, 26.6], [11.31, 6.39, 28.52], [10.97, 15.97, 26.7], [8.88, 0.07, 25.99], [8.16, 2.53, 28.71], [11.3, 1.17, 28.57], [8.06, 7.75, 28.42], [11.72, 14.2, 27.95], [12.9, 10.7, 27.94], [9.57, 11.36, 28.02], [0.61, 3.25, 42.9], [11.59, 1.94, 42.17], [0.19, 2.17, 40.17], [12.69, 15.61, 39.63], [11.72, 2.19, 37.99], [0.7, 3.56, 37.4], [12.78, 15.79, 35.41], [0.18, 2.21, 34.88], [12.28, 3.71, 32.89], [11.35, 1.01, 32.33], [0.27, 2.34, 30.72], [12.76, 15.8, 30.0], [0.61, 8.62, 42.9], [11.59, 7.31, 42.17], [0.19, 7.54, 40.17], [12.69, 4.86, 39.63], [11.72, 7.56, 37.99], [0.7, 8.93, 37.4], [12.78, 5.05, 35.41], [0.18, 7.58, 34.88], [12.27, 9.06, 32.91], [11.34, 6.39, 32.32], [0.24, 7.75, 30.69], [12.7, 5.04, 30.0], [10.69, 4.59, 42.9], [8.23, 3.28, 42.17], [10.27, 3.51, 40.17], [9.33, 0.83, 39.63], [8.36, 3.53, 37.99], [10.78, 4.9, 37.4], [9.42, 1.02, 35.41], [10.26, 3.55, 34.88], [8.91, 5.06, 32.91], [7.92, 2.37, 32.34], [10.32, 3.72, 30.8], [9.41, 1.05, 30.23], [0.61, 13.99, 42.9], [11.59, 12.68, 42.17], [0.19, 12.91, 40.17], [12.69, 10.24, 39.63], [11.72, 12.94, 37.99], [0.7, 14.3, 37.4], [12.78, 10.42, 35.41], [0.18, 12.95, 34.88], [12.27, 14.47, 32.89], [11.39, 11.78, 32.45], [0.26, 13.12, 30.62], [12.77, 10.45, 30.34], [10.69, 9.96, 42.9], [8.23, 8.65, 42.17], [10.27, 8.88, 40.17], [9.33, 6.21, 39.63], [8.36, 8.91, 37.99], [10.78, 10.27, 37.4], [9.42, 6.39, 35.41], [10.26, 8.92, 34.88], [8.92, 10.42, 32.89], [8.04, 7.74, 32.36], [10.4, 9.07, 30.7], [9.5, 6.44, 30.06], [7.33, 5.93, 42.9], [4.87, 4.62, 42.17], [6.91, 4.85, 40.17], [5.97, 2.18, 39.63], [5.0, 4.88, 37.99], [7.42, 6.24, 37.4], [6.06, 2.36, 35.41], [6.9, 4.89, 34.88], [5.56, 6.39, 32.87], [4.59, 3.71, 32.24], [7.05, 5.05, 30.71], [6.05, 2.37, 30.04], [10.69, 15.34, 42.9], [8.23, 14.03, 42.17], [10.27, 14.26, 40.17], [9.33, 11.58, 39.63], [8.36, 14.28, 37.99], [10.78, 15.64, 37.4], [9.42, 11.76, 35.41], [10.26, 14.29, 34.88], [8.89, 15.8, 32.89], [7.93, 13.15, 32.28], [10.29, 14.46, 30.68], [9.55, 11.73, 30.35], [7.33, 11.31, 42.9], [4.87, 10.0, 42.17], [6.91, 10.23, 40.17], [5.97, 7.55, 39.63], [5.0, 10.25, 37.99], [7.42, 11.61, 37.4], [6.06, 7.73, 35.41], [6.9, 10.26, 34.88], [5.56, 11.77, 32.89], [4.63, 9.08, 32.27], [7.02, 10.5, 30.59], [6.19, 7.73, 30.2], [3.97, 7.28, 42.9], [1.51, 5.97, 42.17], [3.55, 6.2, 40.17], [2.62, 3.52, 39.63], [1.64, 6.22, 37.99], [4.06, 7.58, 37.4], [2.7, 3.7, 35.41], [3.54, 6.23, 34.88], [2.21, 7.74, 32.86], [1.26, 5.05, 32.24], [3.64, 6.39, 30.71], [2.7, 3.71, 29.92], [7.33, 0.56, 42.9], [4.87, 15.37, 42.17], [6.91, 15.6, 40.17], [5.97, 12.92, 39.63], [5.0, 15.62, 37.99], [7.42, 0.87, 37.4], [6.06, 13.1, 35.41], [6.9, 15.64, 34.88], [5.53, 1.02, 32.86], [4.58, 14.48, 32.28], [6.99, 15.76, 30.63], [5.94, 13.15, 30.05], [3.97, 12.65, 42.9], [1.51, 11.34, 42.17], [3.55, 11.57, 40.17], [2.62, 8.89, 39.63], [1.64, 11.59, 37.99], [4.06, 12.96, 37.4], [2.7, 9.08, 35.41], [3.54, 11.61, 34.88], [2.18, 13.11, 32.87], [1.31, 10.4, 32.31], [3.63, 11.72, 30.75], [2.69, 9.05, 29.84], [3.97, 1.91, 42.9], [1.51, 0.6, 42.17], [3.55, 0.83, 40.17], [2.62, 14.26, 39.63], [1.64, 0.85, 37.99], [4.06, 2.21, 37.4], [2.7, 14.45, 35.41], [3.54, 0.86, 34.88], [2.19, 2.37, 32.88], [1.22, 15.81, 32.31], [3.6, 1.03, 30.7], [2.61, 14.53, 30.11]], "relaxed_positions_A": [[4.19, 5.24, 7.5], [0.81, 5.28, 7.51], [2.17, 1.76, 7.65], [5.54, 8.61, 7.78], [1.5, 14.32, 7.86], [4.84, 12.15, 7.93], [4.79, 15.66, 8.77], [2.59, 16.02, 8.81], [1.43, 10.85, 8.84], [2.5, 5.55, 8.91], [5.95, 10.47, 8.91], [5.85, 4.9, 8.92], [1.46, 12.94, 9.59], [1.34, 2.41, 9.63], [4.8, 13.6, 9.61], [5.87, 2.81, 9.69], [4.72, 7.97, 9.76], [2.52, 7.59, 9.8], [2.47, 4.09, 10.57], [5.81, 6.24, 10.69], [1.76, 0.55, 10.78], [5.15, 9.83, 10.9], [6.5, 13.31, 11.0], [3.11, 13.29, 11.02], [4.13, 2.71, 13.29], [0.73, 2.72, 13.31], [2.06, 6.24, 13.39], [5.47, 15.53, 13.57], [1.42, 9.82, 13.59], [4.75, 11.99, 13.74], [4.7, 8.47, 14.48], [2.5, 8.1, 14.53], [1.36, 13.26, 14.63], [2.43, 2.44, 14.7], [5.88, 13.65, 14.71], [5.77, 3.1, 14.73], [1.38, 11.16, 15.35], [1.26, 5.59, 15.37], [4.72, 10.5, 15.38], [5.79, 5.2, 15.45], [4.64, 0.04, 15.55], [2.45, 0.41, 15.6], [2.4, 3.93, 16.33], [5.72, 1.76, 16.49], [1.68, 7.47, 16.51], [5.08, 14.3, 16.69], [6.42, 10.77, 16.77], [3.02, 10.77, 16.79], [4.04, 5.35, 19.02], [0.64, 5.34, 19.04], [1.98, 1.82, 19.12], [5.38, 8.65, 19.3], [1.33, 14.36, 19.31], [4.66, 12.19, 19.47], [4.61, 15.71, 20.2], [2.42, 16.08, 20.26], [1.27, 10.92, 20.36], [2.34, 5.62, 20.43], [5.8, 10.52, 20.44], [5.68, 4.96, 20.46], [1.29, 13.01, 21.08], [1.18, 2.46, 21.1], [4.63, 13.68, 21.11], [5.7, 2.86, 21.18], [4.56, 8.02, 21.28], [2.36, 7.65, 21.33], [2.31, 4.13, 22.06], [5.64, 6.3, 22.22], [1.59, 0.59, 22.24], [5.0, 9.88, 22.42], [6.33, 13.4, 22.5], [2.93, 13.41, 22.52], [3.23, 2.33, 25.82], [0.12, 2.76, 26.56], [2.17, 5.83, 25.16], [5.25, 15.46, 25.07], [1.06, 9.46, 24.82], [4.39, 12.08, 25.06], [4.46, 8.47, 25.32], [2.4, 7.92, 25.88], [1.27, 13.09, 25.82], [1.88, 2.25, 27.95], [5.27, 13.63, 26.31], [5.16, 2.7, 26.87], [1.18, 10.94, 26.46], [0.32, 5.35, 26.46], [4.72, 10.36, 26.57], [4.73, 4.05, 28.63], [3.62, 16.08, 26.59], [1.26, 15.93, 28.58], [1.23, 5.11, 28.7], [5.58, 0.86, 28.02], [1.58, 7.97, 27.96], [4.19, 14.01, 28.45], [4.79, 8.59, 28.57], [2.86, 10.87, 27.95], [10.91, 5.24, 7.5], [7.53, 5.28, 7.51], [8.88, 1.76, 7.65], [12.26, 8.61, 7.78], [8.21, 14.32, 7.86], [11.56, 12.15, 7.93], [11.51, 15.66, 8.77], [9.31, 16.02, 8.81], [8.15, 10.85, 8.84], [9.22, 5.55, 8.91], [12.67, 10.47, 8.91], [12.57, 4.9, 8.92], [8.18, 12.94, 9.59], [8.06, 2.41, 9.63], [11.52, 13.6, 9.61], [12.59, 2.81, 9.69], [11.44, 7.97, 9.76], [9.24, 7.59, 9.8], [9.19, 4.09, 10.57], [12.52, 6.24, 10.69], [8.48, 0.55, 10.78], [11.86, 9.83, 10.9], [13.21, 13.31, 11.0], [9.83, 13.29, 11.02], [10.84, 2.71, 13.29], [7.44, 2.72, 13.31], [8.78, 6.24, 13.39], [12.19, 15.53, 13.57], [8.14, 9.82, 13.59], [11.46, 11.99, 13.74], [11.42, 8.47, 14.48], [9.22, 8.1, 14.53], [8.07, 13.26, 14.63], [9.14, 2.44, 14.7], [12.6, 13.65, 14.71], [12.48, 3.1, 14.73], [8.09, 11.16, 15.35], [7.98, 5.59, 15.37], [11.43, 10.5, 15.38], [12.5, 5.2, 15.45], [11.36, 0.04, 15.55], [9.16, 0.41, 15.6], [9.11, 3.93, 16.33], [12.44, 1.76, 16.49], [8.39, 7.47, 16.51], [11.8, 14.3, 16.69], [13.13, 10.77, 16.77], [9.73, 10.77, 16.79], [10.76, 5.35, 19.02], [7.36, 5.34, 19.04], [8.69, 1.82, 19.12], [12.1, 8.65, 19.3], [8.05, 14.36, 19.31], [11.38, 12.19, 19.47], [11.33, 15.71, 20.2], [9.13, 16.08, 20.26], [7.99, 10.92, 20.36], [9.06, 5.62, 20.43], [12.51, 10.52, 20.44], [12.4, 4.96, 20.46], [8.01, 13.01, 21.08], [7.89, 2.46, 21.1], [11.35, 13.68, 21.11], [12.42, 2.86, 21.18], [11.27, 8.02, 21.28], [9.08, 7.65, 21.33], [9.03, 4.13, 22.06], [12.36, 6.3, 22.22], [8.31, 0.59, 22.24], [11.71, 9.88, 22.42], [13.05, 13.4, 22.5], [9.65, 13.41, 22.52], [10.3, 3.6, 26.35], [6.84, 3.23, 25.53], [8.02, 6.33, 25.56], [12.19, 15.38, 24.53], [7.71, 10.09, 25.27], [11.36, 12.0, 25.0], [10.88, 8.52, 25.98], [8.67, 8.3, 26.01], [6.99, 13.1, 27.72], [8.56, 2.21, 26.62], [12.56, 13.7, 25.87], [11.84, 3.4, 28.07], [7.04, 10.65, 27.53], [7.63, 5.74, 27.92], [11.08, 10.62, 26.68], [11.34, 6.48, 28.65], [11.22, 16.4, 26.38], [8.87, 0.14, 26.05], [8.12, 2.57, 28.83], [11.25, 1.24, 28.78], [8.14, 7.9, 28.67], [11.69, 14.46, 27.82], [12.9, 10.71, 28.03], [9.56, 11.55, 28.04], [0.59, 3.24, 42.96], [11.57, 1.93, 42.23], [0.18, 2.16, 40.23], [12.67, 15.6, 39.69], [11.7, 2.18, 38.05], [0.68, 3.55, 37.46], [12.76, 15.79, 35.47], [0.17, 2.2, 34.94], [12.26, 3.7, 32.96], [11.33, 0.98, 32.43], [0.24, 2.35, 30.8], [12.72, 15.82, 30.07], [0.59, 8.62, 42.96], [11.57, 7.31, 42.23], [0.18, 7.54, 40.23], [12.67, 4.86, 39.69], [11.7, 7.56, 38.05], [0.68, 8.92, 37.46], [12.76, 5.04, 35.47], [0.17, 7.57, 34.94], [12.26, 9.06, 32.98], [11.35, 6.36, 32.42], [0.29, 7.78, 30.76], [12.66, 5.07, 30.12], [10.67, 4.59, 42.96], [8.21, 3.28, 42.23], [10.25, 3.51, 40.23], [9.32, 0.83, 39.69], [8.34, 3.53, 38.05], [10.76, 4.89, 37.46], [9.4, 1.01, 35.47], [10.24, 3.54, 34.94], [8.9, 5.05, 32.97], [7.91, 2.34, 32.41], [10.31, 3.71, 30.9], [9.4, 1.05, 30.28], [0.59, 13.99, 42.96], [11.57, 12.68, 42.23], [0.18, 12.91, 40.23], [12.67, 10.23, 39.69], [11.7, 12.93, 38.05], [0.68, 14.29, 37.46], [12.76, 10.41, 35.47], [0.17, 12.94, 34.94], [12.24, 14.44, 32.93], [11.36, 11.74, 32.48], [0.23, 13.12, 30.73], [12.81, 10.46, 30.34], [10.67, 9.96, 42.96], [8.21, 8.65, 42.23], [10.25, 8.88, 40.23], [9.32, 6.2, 39.69], [8.34, 8.9, 38.05], [10.76, 10.27, 37.46], [9.4, 6.38, 35.47], [10.24, 8.92, 34.94], [8.91, 10.41, 32.95], [8.0, 7.72, 32.44], [10.4, 9.11, 30.82], [9.53, 6.45, 30.17], [7.31, 5.93, 42.96], [4.85, 4.62, 42.23], [6.89, 4.85, 40.23], [5.96, 2.17, 39.69], [4.98, 4.87, 38.05], [7.4, 6.24, 37.46], [6.04, 2.35, 35.47], [6.88, 4.89, 34.94], [5.54, 6.39, 32.93], [4.6, 3.68, 32.35], [7.02, 5.05, 30.78], [5.99, 2.36, 30.13], [10.67, 15.33, 42.96], [8.21, 14.02, 42.23], [10.25, 14.25, 40.23], [9.32, 11.57, 39.69], [8.34, 14.27, 38.05], [10.76, 15.64, 37.46], [9.4, 11.76, 35.47], [10.24, 14.29, 34.94], [8.86, 15.79, 32.94], [7.92, 13.1, 32.32], [10.29, 14.45, 30.75], [9.53, 11.75, 30.33], [7.31, 11.3, 42.96], [4.85, 9.99, 42.23], [6.89, 10.22, 40.23], [5.96, 7.54, 39.69], [4.98, 10.24, 38.05], [7.4, 11.61, 37.46], [6.04, 7.73, 35.47], [6.88, 10.26, 34.94], [5.53, 11.78, 32.91], [4.61, 9.06, 32.33], [7.0, 10.52, 30.67], [6.15, 7.73, 30.21], [3.95, 7.27, 42.96], [1.49, 5.96, 42.23], [3.53, 6.19, 40.23], [2.6, 3.51, 39.69], [1.63, 6.21, 38.05], [4.04, 7.58, 37.46], [2.68, 3.7, 35.47], [3.52, 6.23, 34.94], [2.2, 7.74, 32.92], [1.25, 5.03, 32.33], [3.62, 6.39, 30.78], [2.68, 3.68, 30.09], [7.31, 0.56, 42.96], [4.85, 15.36, 42.23], [6.89, 15.59, 40.23], [5.96, 12.92, 39.69], [4.98, 15.62, 38.05], [7.4, 0.86, 37.46], [6.04, 13.1, 35.47], [6.88, 15.63, 34.94], [5.51, 1.0, 32.92], [4.57, 14.43, 32.35], [6.96, 15.75, 30.75], [5.88, 13.17, 30.0], [3.95, 12.64, 42.96], [1.49, 11.34, 42.23], [3.53, 11.56, 40.23], [2.6, 8.89, 39.69], [1.63, 11.59, 38.05], [4.04, 12.95, 37.46], [2.68, 9.07, 35.47], [3.52, 11.6, 34.94], [2.15, 13.11, 32.92], [1.31, 10.37, 32.36], [3.6, 11.76, 30.8], [2.76, 9.02, 29.86], [3.95, 1.9, 42.96], [1.49, 0.59, 42.23], [3.53, 0.82, 40.23], [2.6, 14.26, 39.69], [1.63, 0.84, 38.05], [4.04, 2.21, 37.46], [2.68, 14.44, 35.47], [3.52, 0.86, 34.94], [2.17, 2.36, 32.94], [1.19, 15.8, 32.4], [3.58, 1.02, 30.81], [2.58, 14.53, 30.18]], "largest_force_eV_per_A": 0.044}, "notes_on_the_results": {"warnings": ["TaSb₂ has few states at its Fermi level, which its faces, strain or doping can therefore move, and it's calculated without spin–orbit coupling. On this k-mesh its slab shows a gap of 0.10 eV, within which that level is unsure, and the standard errors allow half of it.", "The joined cell has rearranged, moving an atom of S in GeS₂ by 2.6 Å, and another search could end elsewhere.", "The crystals have begun to react or mix, and the values include that. These atoms have lost at least half of their shortest bonds to their own crystal, and are bonded to the other: 7 S of GeS₂ (from Ge to Ta) and 1 Ge of GeS₂ (from S to Sb)."]}, "run_times": ["structure search with the learned potential PET-MAD and D3 (336 atoms): 1,837 s on 16 vCPUs (AMD EPYC).", "r²SCAN+rVV10 potentials and edges of a bulk crystal in our DFT code (48 atoms): 17 s on 16 vCPUs (AMD EPYC).", "HSE06 band edges of a bulk crystal in our DFT code (48 atoms): 70 s on 60 vCPUs (Intel Xeon).", "r²SCAN+rVV10 relaxation of a slab in our DFT code (336 atoms): 1,452 s on 60 vCPUs (AMD EPYC).", "r²SCAN+rVV10 single point of a slab in our DFT code (336 atoms): 614 s on 60 vCPUs (Intel Xeon).", "r²SCAN+rVV10 relaxation of a slab in our DFT code, 2 runs (144 to 192 atoms): 327 to 1,048 s each on 16 vCPUs (Intel Xeon).", "r²SCAN+rVV10 single point of a slab in our DFT code, 2 runs (144 to 192 atoms): 263 to 347 s each on 16 vCPUs (Intel Xeon)."]}